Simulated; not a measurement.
{"property": "how strain changes a point defect's energies", "host": "β-Ga2O3", "formula": "Ga2O3", "defect": "Ta on a site of Ga", "symbol": "Ta_Ga", "method": "Plane-wave PAW DFT, in a supercell of 170 sites with one k-point away from Γ, Gaussian smearing of 0.01 eV and no symmetry, at 0 K and without vibrations, dispersion or spin–orbit coupling. Each charge starts from its own lowest site, structure and spin, which a search of many sites, rebonded shapes and random moves had found in r²SCAN and HSE06, without strain. HSE06 relaxed the atoms to 0.005 eV/Å without strain, and to 0.01 at each strain of the series. DD-r²SCAN and r²SCAN each moved the atoms again, without strain. Each method has its own lattice and elastic constants, and its cutoff's middle is 510 eV in HSE06, 570 eV in DD-r²SCAN and 570 eV in r²SCAN. DD-r²SCAN is a dielectric-dependent global hybrid on r²SCAN, whose 26.5% of exact exchange is the inverse of r²SCAN's optical permittivity. G₀W₀ gives only the slope of the host's gap, on r²SCAN's orbitals and lattice and among 4×2×2 k-points, and warned that its gap or screening isn't converged. Each relaxed cell was searched for lower electronic states, with an open shell's net spin held. A strained one starts from the unstrained structure and magnetic order, so another form may come lower under strain. Dipoles come from the stress less the perfect supercell's, averaged over the defect's own symmetry. Charged formation energies have Kumagai and Oba's correction, with r²SCAN's static permittivity and its slope in the strain. Their dipoles take the band edge's own slope, in place of the program's estimated offset.", "known_error": "Against measurements, and as a share of their mean size, HSE06 missed the volumes of 12 dopants in Si, Ge, GaAs and diamond by 20% on average, the pressure shifts of 16 levels in Si, Ge, GaAs and InP by 19%, and the traceless dipoles of 6 defects in Si and diamond by 26%, with every clear sign right. Most of those levels' shifts are largely the band's own. No other host was checked, and so no oxide or nitride.", "definitions": "Strain and stress are positive in tension. The conventional cell's a lies along x and its b in the plane of x and y, and tensors are listed as xx, yy, zz, yz, xz and xy. The elastic dipole is minus the formation energy's slope in the strain, with the atoms' chemical potentials fixed. The relaxation volume is that energy's slope in the pressure, where 1 Å³ is 6.24 meV/GPa. It's the crystal's change of volume at a fixed number of sites. An atom's listed neighbours are only its nearest, and may leave out bonds that are over about a tenth longer. A charged defect's values depend on where its electrons go, and have the Fermi level tied to the valence band's top unless they name the conduction band. Where a strain splits either edge, dipoles and slopes take its mean, while the series takes the highest valence state and the lowest conduction one. Under biaxial strain the crystal is a film on the named plane with a free face, and under uniaxial stress a bar along the named direction with free sides, both by linear elasticity. The values hold only for the printed form and its copies under the host's symmetry. Any form on an unlike site or along an unlike bond wasn't strained, though it can lie close in energy and have slopes of the other sign.", "notes": ["All the methods share a supercell and k-point that needn't have the host's symmetry. Where an unpaired electron has nearly equal orbitals to choose from, that can pick one or turn the dipole."], "host_crystal": {"space_group": "C2/m", "a_b_c_Å": {"HSE06": [12.279, 3.042, 5.808], "DD-r²SCAN": [12.163, 3.017, 5.77], "r²SCAN": [12.256, 3.04, 5.809]}, "β_in_HSE06_degrees": 103.8, "volume_per_atom_Å3": {"HSE06": 10.53, "DD-r²SCAN": 10.28, "r²SCAN": 10.51}, "bulk_modulus_GPa": {"HSE06": 181, "DD-r²SCAN": 197, "r²SCAN": 181}, "elastic_constants_in_HSE06_GPa": {"C11": 246, "C12": 127, "C13": 135, "C15": -19, "C22": 357, "C23": 81, "C25": 14, "C33": 358, "C35": 8, "C44": 52, "C46": 18, "C55": 76, "C66": 99}, "band_gap_eV": {"HSE06": 4.19, "DD-r²SCAN": 5.74, "r²SCAN": 3.02}, "gap_under_pressure_meV_per_GPa": {"HSE06": 46.3, "DD-r²SCAN": 44.7, "r²SCAN": 45.0, "G₀W₀": 53.8}, "dipole_to_add_per_unit_charge_for_the_conduction_band_in_HSE06_eV": [8.4, 7.8, 9.0, 0.0, -0.6, 0.0]}, "states": [{"charge": 2, "net_spin_μB": 0, "structure_in_HSE06": {"point_group_within_0.1_Å": "m", "in_words": "One Ta has 6 O at 1.92 to 2.07 Å, and lies on a site of Ga, which in the perfect crystal has 6 neighbours at a mean 2.00 Å.", "nearest_atoms_Å": ["Ta 0.00 0.00 0.00", "O 0.29 1.50 -1.16", "O 0.29 -1.50 -1.16", "O -1.94 0.00 -0.29", "O 1.90 0.00 0.64", "O -0.18 -1.46 1.46", "O -0.19 1.47 1.45"]}, "Bader_charges_and_volumes_in_HSE06": "Ta +3.13 e and 8.8 Å³; the perfect host's Ga +2.01 e and 7.7 Å³; the perfect host's O -1.34 e and 12.4 Å³", "elastic_dipole_eV": {"HSE06": [4.9, 8.5, 8.5, 0.0, 0.1, 0.0], "DD-r²SCAN": [5.7, 9.5, 9.1, 0.0, 0.2, 0.0], "r²SCAN": [4.4, 8.1, 8.4, 0.0, -0.2, 0.0]}, "relaxation_volume_Å3": {"HSE06": 6.1, "DD-r²SCAN": 6.2, "r²SCAN": 5.8}, "relaxation_volume_with_the_Fermi_level_at_the_conduction_band_Å3": {"HSE06": 20.9, "DD-r²SCAN": 20.6, "r²SCAN": 20.2}, "slopes_of_the_formation_energy": {"meV_per_%_of_biaxial_strain": {"(0 0 1)": {"HSE06": -82, "DD-r²SCAN": -94, "r²SCAN": -72}}, "meV_per_%_of_strain_under_uniaxial_stress": {"[1 0 0]": {"HSE06": 3, "DD-r²SCAN": -1, "r²SCAN": 8}}}}, {"charge": 1, "net_spin_μB": 1, "structure_in_HSE06": {"point_group_within_0.04_Å": "m", "in_words": "One Ta has 6 O at 1.97 to 2.14 Å, and lies on a site of Ga, which in the perfect crystal has 6 neighbours at a mean 2.00 Å. The largest moments, in μB, are 0.74 on Ta.", "nearest_atoms_Å": ["Ta 0.00 0.00 0.00", "O -1.95 0.00 -0.32", "O 0.32 1.61 -1.16", "O 0.32 -1.61 -1.16", "O 1.92 0.00 0.65", "O -0.15 -1.59 1.42", "O -0.15 1.59 1.42"]}, "Bader_charges_and_volumes_in_HSE06": "Ta +2.68 e and 10.4 Å³", "elastic_dipole_eV": {"HSE06": [5.5, 11.0, 6.1, 0.0, 0.1, 0.0], "DD-r²SCAN": [6.1, 12.1, 7.0, 0.0, 0.2, 0.0], "r²SCAN": [5.7, 11.6, 6.5, 0.0, -0.1, 0.0]}, "relaxation_volume_Å3": {"HSE06": 6.4, "DD-r²SCAN": 6.6, "r²SCAN": 6.7}, "relaxation_volume_with_the_Fermi_level_at_the_conduction_band_Å3": {"HSE06": 13.9, "DD-r²SCAN": 13.8, "r²SCAN": 13.9}, "slopes_of_the_formation_energy": {"meV_per_%_of_biaxial_strain": {"(0 0 1)": {"HSE06": -128, "DD-r²SCAN": -139, "r²SCAN": -132}}, "meV_per_%_of_strain_under_uniaxial_stress": {"[1 0 0]": {"HSE06": -3, "DD-r²SCAN": -4, "r²SCAN": -2}}}}], "levels": [{"transition": "(+2/+1)", "notes": ["In r²SCAN it lies outside the gap."], "above_the_valence_band_eV": {"HSE06": 3.85, "DD-r²SCAN": 4.47, "r²SCAN": 3.05}, "growth_of_its_distance_from_the_valence_band_meV_per_GPa": {"HSE06": 2, "DD-r²SCAN": 2, "r²SCAN": 6}, "growth_of_its_distance_from_the_conduction_band_meV_per_GPa": {"HSE06": 44, "DD-r²SCAN": 42, "r²SCAN": 39}}], "agreement_of_the_methods": "Each of the defect's volumes and slopes has 3 methods. Of the 8 that aren't close to zero, they agree on every sign, and their range is a median 7% of the largest size. They agree on the order of the charges' volumes.", "series_in_HSE06": {"hydrostatic_pressure": {"volume_change_%": [-1.5, 0.0, 1.5], "pressure_GPa": [2.8, 0.0, -2.63], "band_gap_eV": [4.316, 4.19, 4.065], "charge_+2": {"change_in_formation_energy_meV": [107, 0, -105], "the_same_at_the_conduction_band_meV": [359, 0, -355], "mean_distance_from_Ta_to_its_6_nearest_O_Å": [1.986, 1.991, 1.995]}, "charge_+1": {"change_in_formation_energy_meV": [111, 0, -108], "the_same_at_the_conduction_band_meV": [237, 0, -233], "mean_distance_from_Ta_to_its_6_nearest_O_Å": [2.045, 2.051, 2.057]}, "(+2/+1)_above_the_valence_band_eV": [3.858, 3.855, 3.852]}, "biaxial_strain_on_(0 0 1)": {"strain_%": [-2.0, -1.0, 0.0, 1.0, 2.0], "stress_GPa": [-7.17, -3.62, 0.0, 3.62, 7.17], "volume_change_per_unit_strain": 1.39, "band_gap_eV": [4.386, 4.293, 4.19, 4.038, 3.861], "rise_of_the_valence_top_beyond_its_mean_slope_meV": [-2, -1, 0, 41, 98], "charge_+2": {"change_in_formation_energy_meV": [156, 81, 0, -2, 28], "the_same_at_the_conduction_band_meV": [547, 286, 0, -307, -630], "mean_distance_from_Ta_to_its_6_nearest_O_Å": [1.981, 1.986, 1.991, 1.995, 2.0]}, "charge_+1": {"change_in_formation_energy_meV": [242, 125, 0, -88, -163], "the_same_at_the_conduction_band_meV": [438, 228, 0, -241, -492], "mean_distance_from_Ta_to_its_6_nearest_O_Å": [2.04, 2.045, 2.051, 2.057, 2.062]}, "(+2/+1)_above_the_valence_band_eV": [3.941, 3.899, 3.855, 3.768, 3.664]}, "uniaxial_stress_along_[1 0 0]": {"strain_%": [-1.0, 0.0, 1.0], "stress_GPa": [-1.6, 0.0, 1.59], "volume_change_per_unit_strain": 0.39, "band_gap_eV": [4.221, 4.19, 4.157], "charge_+2": {"change_in_formation_energy_meV": [-4, 0, 8], "the_same_at_the_conduction_band_meV": [57, 0, -59], "mean_distance_from_Ta_to_its_6_nearest_O_Å": [1.99, 1.991, 1.992]}, "charge_+1": {"change_in_formation_energy_meV": [2, 0, -1], "the_same_at_the_conduction_band_meV": [33, 0, -34], "mean_distance_from_Ta_to_its_6_nearest_O_Å": [2.05, 2.051, 2.052]}, "(+2/+1)_above_the_valence_band_eV": [3.861, 3.855, 3.846]}}, "run_times": ["HSE06 relaxation and search for lower states of the perfect supercell, in the DFT code (170 atoms): 29 s on one H200.", "HSE06 relaxation and search for lower states, in the DFT code, 2 runs (170 atoms): 29 to 40 s each on one H200.", "HSE06 relaxations and searches for lower states under strain of the perfect supercell, in the DFT code, 2 runs (170 atoms): 53 to 57 s each on one H200.", "HSE06 relaxations and searches for lower states under strain of the perfect supercell, in the DFT code (170 atoms): 91 s on one H100.", "HSE06 relaxations and searches for lower states under strain, in the DFT code, 2 runs (170 atoms): 182 to 253 s each on one H200.", "DD-r²SCAN relaxation and search for lower states of the perfect supercell, in the DFT code (170 atoms): 42 s on one H200.", "DD-r²SCAN relaxation and search for lower states, in the DFT code, 2 runs (170 atoms): 41 to 56 s each on one H200.", "r²SCAN relaxation and search for lower states of the perfect supercell, in the DFT code (170 atoms): 139 s on 8 vCPUs (AMD EPYC).", "r²SCAN relaxation and search for lower states, in the DFT code, 2 runs (170 atoms): 279 to 422 s each on 8 vCPUs (Intel Xeon)."]}